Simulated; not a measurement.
{"material": "P6₃/mmc V₂AlC(0001) on Pm-3m Sr₃BiN(110)", "family": "metals on semiconductors and insulators", "design": {"substrate": "Sr3BiN", "film": "V2AlC", "fit": 1}, "method": "One abrupt interface between two stoichiometric slabs in vacuum, at 0 K, with the film strained to the substrate. Indices are on the axes of each space group's standard setting. Each crystal was relaxed beforehand in r²SCAN+rVV10 in VASP. The learned potential PET-MAD ranked its faces and endings, and with D3 chose the arrangement, and but for magnetic metals and some other magnets set the film's thinning and inner displacements and each slab's far face, which DFT holds as they are. r²SCAN+rVV10 in our DFT code (PAW, 480 eV, dipole correction) relaxed up to 6 Å on each side of the interface, and the same atoms of each slab alone, for up to three pairs of endings. The values are those of the pair with the highest work of separation less the cost of its two cuts, which is the potential's less what the bare slabs gain in DFT. Band edges are those of the unstrained bulk crystals in HSE06, plus any spin–orbit shift, lined up by the atoms' potentials in each slab's middle, and followed to the interface along any field there. The spin–orbit shifts of Sr₃BiN are HSE06's own, on that build. They're how far the whole zone's edges move, against the mean potential, when the coupling is turned on.", "check_against_measurements": {"summary": "The barriers were compared with published measurements on 249 pairs, whatever face was measured and with a pair's two barriers related by its measured gap, and were 0.45 eV off for electrons and 0.53 for holes (root mean square), with the largest misses on wide gaps. Their differences between two substrates under one metal beat predicting none, though for electrons only narrowly without the gaps of over 5 eV, but those between two metals on one substrate didn't: they were 0.44 eV off against 0.38, though 70% of those measured at 0.2 eV or more had the right sign. The works were compared with those of 62 pairs, mostly from liquid drops on ceramics or glass and then raised by 28% (the median by which the solid metals' calculated surface energies exceed their liquids' measured surface tensions), and were 0.76 J/m² too high on average, most of all on nitrides, SiC and diamond, and their differences were worse than predicting none (1.04 against 0.54 J/m²). The dipole is unchecked. Where two metals' barriers were calculated to differ by 0.65 eV or more, the measured difference was typically a third of that, so a ranking of metals is the calculation's, and may not hold in real contacts. The 25 electron barriers that were calculated at 0.6 eV or less, with 1.5 eV or more for holes, were 0.5 eV too low on average. About a fifth of the library was added after this comparison: most of its magnets, ordered alloys and semimetals, every crystal of over 24 atoms, and those with Pr, Nd or a noble gas. Eleven electron barriers with those metals, seven of them Cr's, were then 0.77 eV off, or 0.43 without Cr on BN, which was 2.2 eV too low. Three more were stopped unfinished.", "properties": {"electron barrier": {"bar": "missed, with an error in a change of substrate of 0.63 eV, against a bar of 0.40 and 1.31 for predicting no change", "least_change_taken_as_resolved": "0.65 eV"}, "hole barrier": {"bar": "missed, with an error in a change of substrate of 0.80 eV, against a bar of 0.40 and 1.71 for predicting no change", "least_change_taken_as_resolved": "0.8 eV"}}, "failed": {"a barrier's change between two metals on one substrate": "an error of 0.44 eV, against a bar of 0.40 and 0.38 for predicting no change", "work of separation": "an error in a change of 1.04 J/m², against a bar of 0.45 and 0.54 for predicting no change"}}, "known_limit": "Against measurements of liquid metals on crystals with a gap, this method's works of separation did worse than predicting no change. They are those of ideal, clean faces, and can be many times the measured ones, above all on diamond, SiC and nitrides.", "warnings": ["Nothing tests how far the two crystals would react in time, or whether this interface could be grown. Other faces, endings or oxygen contents can give very different values."], "caution": "Some of these results are doubtful; see the notes after them.", "substrate": {"formula": "Sr3BiN", "space_group": "Pm-3m", "lattice_lengths_A": [5.209, 5.209, 5.209], "face": "(110)", "cells_in_the_ending": 1, "outer_planes_before_relaxing": "Sr, SrBiN at 1.8 Å (the cut goes through a plane of Sr₂, and leaves it partly filled, with Sr)", "on_the_relaxed_bare_face": "each element's outermost atom lies at a depth of 0.0 Å for Sr, 1.4 Å for N and 1.5 Å for Bi", "hse06_gap_eV": 0.58, "r2scan_rvv10_gap_without_spin_orbit_coupling_eV": 0.55, "spin_orbit_coupling_included": true, "bare_ionisation_energy_eV": 1.78, "bare_electron_affinity_eV": 1.21}, "film": {"formula": "V2AlC", "space_group": "P6_3/mmc", "lattice_lengths_A": [2.88, 2.88, 13.097], "face": "(0001)", "cells_in_the_ending": 1, "outer_planes_before_relaxing": "V, C at 1.1 Å, V at 2.3 Å", "on_the_relaxed_bare_face": "each element's outermost atom lies at a depth of 0.0 Å for V, 1.1 Å for C and 4.4 Å for Al", "note": "The lattice lengths are the unstrained crystal's, and the bare levels the strained film's.", "bare_work_function_eV": 4.95}, "fit": "11 cells of V₂AlC(0001) on 2 of Sr₃BiN(110), with [5-4-10] along [1-10], in 76.7 Å² and 148 atoms; the film is strained by +1.8% and −4.5% in the plane and +0.9% along its normal", "values": {"electron_barrier_eV": null, "hole_barrier_eV": null, "work_of_separation_J_per_m2": 0.99, "shortest_distance_across_A": 2.84, "interface_dipole_eV": null}, "standard_errors": {"electron_barrier_eV": null, "hole_barrier_eV": null, "interface_dipole_eV": null}, "definitions": {"electron_barrier_eV": "The substrate's conduction edge less the Fermi level.", "hole_barrier_eV": "The Fermi level less the substrate's valence edge.", "work_of_separation_J_per_m2": "The energy to part the interface into two relaxed slabs, with the film still strained.", "shortest_distance_across_A": "The shortest distance between an atom of the substrate and one of the film.", "interface_dipole_eV": "How far joining raises the film's levels against the substrate's, from where a common vacuum level puts them.", "standard_errors": "Rough allowances for tied endings, a field in a slab, charge in r²SCAN's bands or a semimetal's gap on the k-mesh. They aren't statistical, and leave out the method's own error."}, "search": ["the learned potential PET-MAD, with D3's dispersion, relaxed 32 placings of 2 pairs of endings, and has a work of separation of 1.39 J/m² for this one", "Sr₃BiN ends, before relaxing and in one cell of its face, in Sr, SrBiN at 1.8 Å (the cut goes through a plane of Sr₂, and leaves it partly filled, with Sr)", "V₂AlC ends, before relaxing and in one cell of its face, in V, C at 1.1 Å, V at 2.3 Å"], "other_endings": null, "bonding": "shortest distance across 2.84 Å (V–Sr, the film's atom first); contacts within 1.17 times their covalent radii and 0.7 Å of both atoms' shortest: V–Sr 11.7 per nm² at 2.84–4.07 Å", "structure": {"cell_A": [[0.0, 7.367, 0.0], [-10.418, 0.0, 0.0], [0.0, 0.0, 48.0]], "symbols": "Sr Sr Bi N Sr Sr Sr Bi N Sr Sr Sr Bi N Sr Sr Sr Bi N Sr Sr Sr Bi N Sr Sr Sr Bi N Sr Sr Sr Bi N Sr Sr Sr Bi N Sr Sr Sr Bi N Sr Sr Sr Bi N Sr Sr Sr Bi N Sr Sr Sr Bi N Sr Al V C V Al V C V Al V C V Al V C V Al V C V Al V C V Al V C V Al V C V Al V C V Al V C V Al V C V Al V C V Al V C V Al V C V Al V C V Al V C V Al V C V Al V C V Al V C V Al V C V Al V C V Al V C V", "substrate_atoms": 60, "positions_from_the_learned_potential_A": [[-2.6, 2.09, 6.53], [-5.21, 7.15, 7.85], [-5.21, 3.57, 8.06], [-2.61, 0.22, 7.92], [-2.6, 5.4, 9.58], [-2.6, 1.71, 9.93], [-5.21, 3.68, 11.61], [-5.21, 0.0, 11.61], [-2.6, 3.68, 11.61], [-2.6, 1.84, 13.45], [-2.6, 5.53, 13.45], [-5.21, 0.0, 15.29], [-5.21, 3.68, 15.29], [-2.6, 0.0, 15.29], [-2.6, 5.53, 17.14], [-2.6, 1.84, 17.14], [-5.21, 3.68, 18.98], [-5.21, 0.0, 18.98], [-2.6, 3.68, 18.98], [-2.6, 1.84, 20.82], [-2.6, 5.53, 20.82], [-5.21, 0.06, 22.67], [-5.21, 3.64, 22.54], [-2.59, 7.36, 22.6], [-2.63, 5.34, 24.34], [-2.57, 1.77, 24.72], [-5.22, 3.26, 26.9], [-5.19, 7.31, 26.07], [-2.63, 3.81, 26.24], [-2.72, 5.77, 27.64], [-7.81, 2.09, 6.53], [-10.42, 7.15, 7.85], [-10.42, 3.57, 8.06], [-7.82, 0.22, 7.92], [-7.81, 5.4, 9.58], [-7.81, 1.71, 9.93], [0.0, 3.68, 11.61], [0.0, 0.0, 11.61], [-7.81, 3.68, 11.61], [-7.81, 1.84, 13.45], [-7.81, 5.53, 13.45], [0.0, 0.0, 15.29], [0.0, 3.68, 15.29], [-7.81, 0.0, 15.29], [-7.81, 5.53, 17.14], [-7.81, 1.84, 17.14], [0.0, 3.68, 18.98], [0.0, 0.0, 18.98], [-7.81, 3.68, 18.98], [-7.81, 1.84, 20.82], [-7.81, 5.53, 20.82], [-0.0, 0.02, 22.7], [-10.42, 3.64, 22.59], [-7.83, 7.36, 22.61], [-7.77, 5.33, 24.34], [-7.84, 1.77, 24.72], [-10.41, 3.44, 26.92], [-0.02, 7.28, 26.29], [-7.79, 3.82, 26.27], [-7.7, 5.88, 27.61], [-7.3, 5.68, 41.47], [-8.56, 4.58, 39.27], [-6.98, 4.15, 38.13], [-7.3, 5.72, 36.98], [-8.55, 4.63, 34.82], [-7.3, 5.71, 32.65], [-6.99, 4.14, 31.5], [-8.6, 4.55, 30.44], [-9.19, 0.32, 41.47], [-0.04, 6.59, 39.27], [-8.88, 6.15, 38.13], [-9.19, 0.36, 36.98], [-0.03, 6.64, 34.82], [-9.2, 0.36, 32.64], [-8.88, 6.14, 31.5], [-0.04, 6.56, 30.34], [-8.25, 3.0, 41.47], [-9.51, 1.9, 39.27], [-7.93, 1.47, 38.13], [-8.24, 3.04, 36.98], [-9.5, 1.95, 34.82], [-8.24, 3.03, 32.65], [-7.93, 1.47, 31.5], [-9.51, 1.88, 30.39], [-1.62, 7.02, 41.47], [-2.88, 5.92, 39.27], [-1.3, 5.48, 38.13], [-1.61, 7.06, 36.98], [-2.87, 5.97, 34.82], [-1.6, 7.07, 32.64], [-1.29, 5.48, 31.53], [-2.88, 5.91, 30.49], [-0.67, 2.33, 41.47], [-1.93, 1.23, 39.27], [-0.35, 0.8, 38.13], [-0.67, 2.37, 36.98], [-1.92, 1.28, 34.82], [-0.67, 2.36, 32.64], [-0.35, 0.78, 31.47], [-1.93, 1.23, 30.38], [-10.14, 5.01, 41.47], [-0.98, 3.91, 39.27], [-9.82, 3.48, 38.13], [-10.14, 5.05, 36.98], [-0.97, 3.96, 34.82], [-10.13, 5.05, 32.66], [-9.83, 3.46, 31.51], [-0.99, 3.91, 30.43], [-4.46, 6.35, 41.47], [-5.72, 5.25, 39.27], [-4.14, 4.82, 38.13], [-4.46, 6.39, 36.98], [-5.71, 5.3, 34.82], [-4.46, 6.41, 32.65], [-4.14, 4.8, 31.54], [-5.7, 5.22, 30.41], [-3.51, 1.66, 41.47], [-4.77, 0.56, 39.27], [-3.19, 0.13, 38.13], [-3.51, 1.7, 36.98], [-4.76, 0.61, 34.82], [-3.52, 1.7, 32.63], [-3.2, 0.14, 31.49], [-4.79, 0.56, 30.32], [-2.56, 4.34, 41.47], [-3.83, 3.24, 39.27], [-2.25, 2.81, 38.13], [-2.56, 4.38, 36.98], [-3.81, 3.29, 34.82], [-2.56, 4.36, 32.67], [-2.25, 2.8, 31.49], [-3.83, 3.25, 30.4], [-6.35, 0.99, 41.47], [-7.61, 7.26, 39.27], [-6.04, 6.82, 38.13], [-6.35, 1.03, 36.98], [-7.6, 7.31, 34.82], [-6.34, 1.03, 32.63], [-6.03, 6.82, 31.49], [-7.62, 7.26, 30.44], [-5.4, 3.67, 41.47], [-6.67, 2.57, 39.27], [-5.09, 2.14, 38.13], [-5.4, 3.71, 36.98], [-6.66, 2.62, 34.82], [-5.41, 3.69, 32.65], [-5.09, 2.13, 31.46], [-6.68, 2.58, 30.39]], "relaxed_positions_A": [[-2.6, 2.09, 6.53], [-5.21, 7.15, 7.85], [-5.21, 3.57, 8.06], [-2.61, 0.22, 7.92], [-2.6, 5.4, 9.58], [-2.6, 1.71, 9.93], [-5.21, 3.68, 11.61], [-5.21, 0.0, 11.61], [-2.6, 3.68, 11.61], [-2.6, 1.84, 13.45], [-2.6, 5.53, 13.45], [-5.21, 0.0, 15.29], [-5.21, 3.68, 15.29], [-2.6, 0.0, 15.29], [-2.6, 5.53, 17.14], [-2.6, 1.84, 17.14], [-5.21, 3.68, 18.98], [-5.21, 0.0, 18.98], [-2.6, 3.68, 18.98], [-2.6, 1.84, 20.82], [-2.6, 5.53, 20.82], [-5.21, 0.06, 22.65], [-5.21, 3.65, 22.58], [-2.6, 7.36, 22.63], [-2.64, 5.36, 24.34], [-2.6, 1.77, 24.72], [-5.23, 3.33, 26.87], [-5.2, 7.3, 26.11], [-2.63, 3.83, 26.25], [-2.69, 5.79, 27.68], [-7.81, 2.09, 6.53], [-10.42, 7.15, 7.85], [-10.42, 3.57, 8.06], [-7.82, 0.22, 7.92], [-7.81, 5.4, 9.58], [-7.81, 1.71, 9.93], [0.0, 3.68, 11.61], [0.0, 0.0, 11.61], [-7.81, 3.68, 11.61], [-7.81, 1.84, 13.45], [-7.81, 5.53, 13.45], [0.0, 0.0, 15.29], [0.0, 3.68, 15.29], [-7.81, 0.0, 15.29], [-7.81, 5.53, 17.14], [-7.81, 1.84, 17.14], [0.0, 3.68, 18.98], [0.0, 0.0, 18.98], [-7.81, 3.68, 18.98], [-7.81, 1.84, 20.82], [-7.81, 5.53, 20.82], [-0.01, 0.03, 22.68], [-10.42, 3.65, 22.61], [-7.83, 7.36, 22.64], [-7.78, 5.36, 24.33], [-7.84, 1.77, 24.71], [-10.41, 3.45, 26.86], [-0.04, 7.32, 26.31], [-7.81, 3.85, 26.26], [-7.76, 5.89, 27.63], [-7.29, 5.69, 41.48], [-8.55, 4.6, 39.27], [-6.97, 4.16, 38.14], [-7.29, 5.73, 36.99], [-8.54, 4.64, 34.83], [-7.28, 5.71, 32.67], [-6.97, 4.13, 31.52], [-8.57, 4.55, 30.45], [-9.18, 0.33, 41.48], [-0.03, 6.61, 39.27], [-8.87, 6.17, 38.14], [-9.18, 0.38, 36.99], [-0.02, 6.65, 34.83], [-9.19, 0.35, 32.65], [-8.88, 6.14, 31.52], [-0.03, 6.54, 30.36], [-8.24, 3.01, 41.48], [-9.5, 1.92, 39.27], [-7.92, 1.48, 38.14], [-8.24, 3.05, 36.99], [-9.49, 1.96, 34.83], [-8.24, 3.02, 32.67], [-7.93, 1.46, 31.5], [-9.5, 1.9, 30.39], [-1.61, 7.03, 41.48], [-2.87, 5.94, 39.27], [-1.29, 5.5, 38.14], [-1.61, 7.07, 36.99], [-2.86, 5.98, 34.83], [-1.59, 7.06, 32.65], [-1.28, 5.48, 31.53], [-2.88, 5.89, 30.51], [-0.66, 2.34, 41.48], [-1.92, 1.25, 39.27], [-0.34, 0.81, 38.14], [-0.66, 2.39, 36.99], [-1.91, 1.3, 34.83], [-0.66, 2.35, 32.64], [-0.35, 0.78, 31.44], [-1.95, 1.21, 30.39], [-10.13, 5.02, 41.48], [-0.97, 3.93, 39.27], [-9.81, 3.49, 38.14], [-10.13, 5.06, 36.99], [-0.96, 3.97, 34.83], [-10.12, 5.04, 32.67], [-9.82, 3.45, 31.52], [-0.98, 3.91, 30.43], [-4.45, 6.36, 41.48], [-5.71, 5.27, 39.27], [-4.13, 4.83, 38.14], [-4.45, 6.4, 36.99], [-5.7, 5.31, 34.83], [-4.45, 6.39, 32.67], [-4.14, 4.79, 31.56], [-5.7, 5.22, 30.44], [-3.5, 1.67, 41.48], [-4.76, 0.58, 39.27], [-3.18, 0.14, 38.14], [-3.5, 1.72, 36.99], [-4.75, 0.63, 34.83], [-3.51, 1.7, 32.64], [-3.2, 0.13, 31.51], [-4.78, 0.54, 30.37], [-2.55, 4.35, 41.48], [-3.82, 3.26, 39.27], [-2.24, 2.82, 38.14], [-2.55, 4.39, 36.99], [-3.8, 3.3, 34.83], [-2.54, 4.35, 32.68], [-2.24, 2.79, 31.48], [-3.83, 3.26, 30.4], [-6.34, 1.0, 41.48], [-7.6, 7.28, 39.27], [-6.03, 6.84, 38.14], [-6.34, 1.05, 36.99], [-7.59, 7.32, 34.83], [-6.33, 1.03, 32.65], [-6.02, 6.82, 31.5], [-7.62, 7.24, 30.46], [-5.4, 3.68, 41.48], [-6.66, 2.59, 39.27], [-5.08, 2.15, 38.14], [-5.39, 3.72, 36.99], [-6.65, 2.63, 34.83], [-5.4, 3.68, 32.67], [-5.08, 2.12, 31.46], [-6.67, 2.57, 30.4]], "largest_force_eV_per_A": 0.019}, "notes_on_the_results": {"warnings": ["Sr₃BiN's bare levels, and so the dipole, are those of its partly filled plane, and may be far from a real surface's. So may the line-up, where the crystals hardly bond.", "The Fermi level has reached r²SCAN's own valence band, whose carriers hold it back, so the barriers are less sure. The edges are read just behind the relaxed atoms.", "The comparison with measurements had no search of the whole zone, and took every spin–orbit shift from r²SCAN, so it doesn't test how the edges of Sr₃BiN are found here."], "why_null": "Values of electron_barrier_eV, hole_barrier_eV, interface_dipole_eV and other_endings that aren't known to be sound are left out."}, "run_times": ["structure search with the learned potential PET-MAD and D3 (148 atoms): 191 s on 16 vCPUs (AMD EPYC).", "r²SCAN+rVV10 potentials and edges of a bulk crystal in our DFT code (5 atoms): 5 s on 16 vCPUs (AMD EPYC).", "HSE06 band edges of a bulk crystal in our DFT code (5 atoms): 6 s on 16 vCPUs (AMD EPYC).", "r²SCAN+rVV10 relaxation of a slab in our DFT code, 5 runs (60 to 148 atoms): 71 to 518 s each on 16 vCPUs (Intel Xeon).", "r²SCAN+rVV10 single point of a slab in our DFT code, 5 runs (60 to 148 atoms): 74 to 575 s each on 16 vCPUs (Intel Xeon).", "HSE06 band edges of Sr₃BiN, at listed points and over the zone, in our DFT code (5 atoms): 8 s on 16 vCPUs (AMD EPYC).", "HSE06 band edges of Sr₃BiN over the zone, without and with spin–orbit coupling, each started from r²SCAN, in our DFT code (5 atoms): 65 s on 16 vCPUs (Intel Xeon)."]}